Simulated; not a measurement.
{"formula": "K3LuGe2O7", "space_group": "P6_3/mmc", "property": "band gap", "method": {"name": "HSE06, without phonons or spin–orbit coupling, but for the values that name the coupling", "program": "dft", "known_error": "In our tests on crystals other than halides to which it gave 4 to 6 eV, HSE06 missed 14 measured band gaps by 0.4 eV on average, nearly always too narrow, and 28 edges of absorption by as much, either way."}, "structure": {"cell": {"a": 5.875, "c": 14.593}, "sites": [["K", "2b", 0, 0, 0.25], ["K", "4f", "1/3", "2/3", 0.5857], ["Lu", "2a", 0, 0, 0], ["Ge", "4f", "1/3", "2/3", 0.1289], ["O", "2c", "1/3", "2/3", 0.25], ["O", "12k", 0.1709, 0.3418, 0.0923]], "relaxed_in": "r²SCAN", "starting_structure": "a guess, made by putting other elements into another crystal's structure, and relaxing or resizing it with learned potentials"}, "values": {"band_gap_eV": 4.83, "gap_type": "direct", "valence_top_at": "Γ", "conduction_bottom_at": "Γ", "least_direct_gap_eV": 4.83, "band_gap_with_spin_orbit_eV": 4.76}, "ground_state": {"method": "r²SCAN", "program": "dft", "energy_above_hull_meV_per_atom": 0, "band_gap_eV": 3.81, "magnetic_order": "none"}, "notes_on_the_results": {"notes": ["The gap with spin–orbit coupling is HSE06's, less the 0.07 eV that the coupling takes from the gap in r²SCAN on this structure."]}, "run_times": {"this_property": ["HSE06 single point with band energies (26 atoms, 32 k-points, bands at 2 k-points): 21 s on 16 vCPUs (AMD EPYC).", "r²SCAN+SOC single point with band energies (26 atoms, 32 k-points, with a search for the band edges over many further k-points): 42 s on 16 vCPUs (Intel Xeon).", "Together these used 17 vCPU-minutes.", "Of these, the runs added for a study of the band edges with spin–orbit coupling (methods run: r²SCAN+SOC) used 11 vCPU-minutes.", "A calculation may also rest on runs that weren't added for it."]}}